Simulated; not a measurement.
{"formula": "Na6Sr3P4S16", "space_group": "R3m", "property": "Bader charges", "method": {"name": "r²SCAN, with Bader's analysis of the density", "program": "our DFT code", "known_error": "In our tests on over 100 crystals, our DFT code's and VASP's mean charges of an element differed by 0.01 e in the median, and by about 0.3 e at most, in perchlorates, where our DFT code's match a calculation with all the electrons."}, "notes": ["Sites are numbered by element in the order of the structure's list, and are given only where an element's atoms differ by 0.05 e or more.", "A Bader charge is not an oxidation state: in a salt it's usually smaller, and in an alloy it also counts how the atoms share the space.", "Our own script averages the atoms' charges, and gives any maximum of the density on a bond between two like atoms of a non-metal or metalloid to those atoms.", "The remaining notes are on the crystal's structure and ground state.", "The gap in r²SCAN is typically 20 to 30% too narrow, by our tests."], "values": {"mean_charges_e": {"Na": 0.87, "Sr": 1.56, "P": 1.52, "S": -1.0}, "charges_of_unlike_sites_e": {"S1": -1.0, "S2": -1.02, "S3": -1.03, "S4": -0.99, "S5": -0.98}, "mean_basin_volumes_Å3": {"Na": 10.1, "Sr": 19.1, "P": 10.4, "S": 32.0}}, "structure": {"cell": {"a": 19.463, "c": 6.143}, "sites": [["Na", "18c", 0.0239, 0.2409, 0], ["Sr", "9b", 0.2476, 0.7524, 0.1174], ["P", "3a", 0, 0, 0.8575], ["P", "9b", 0.1597, 0.8403, 0.4441], ["S", "3a", 0, 0, 0.5204], ["S", "9b", 0.0999, 0.9001, 0.3747], ["S", "9b", 0.1711, 0.8289, 0.7738], ["S", "9b", 0.2748, 0.7252, 0.6159], ["S", "18c", 0.0971, 0.3669, 0.3049]], "relaxed_in": "r²SCAN", "starting_structure": "a guess, made by putting other elements into another crystal's structure, and relaxing or resizing it with learned potentials"}, "ground_state": {"method": "r²SCAN", "program": "our DFT code", "energy_above_hull_meV_per_atom": 3, "magnetic_order": "none"}, "run_times": {"this_property": ["Our DFT code, r²SCAN single point with Bader charges (29 atoms, 56 k-points): 77 s on 4 vCPUs (Intel Xeon)."]}}